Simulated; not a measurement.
{"reaction": "NbH2F3 + H2 → NbH3F2 + HF", "what": "Hydrogenolysis in the gas: one H of H2 takes the place of F on Nb, and that leaves with the other.", "about": "One reaction of two uncharged molecules in the gas. The first is a precursor for atomic layer or chemical vapour deposition, a fragment of one or the product of its earlier exchanges, and the other a co-reactant, etchant, by-product or radical that it may meet. Such reactions run where doses overlap, and are only analogues of those on a surface. The reaction was listed by rule, so the same pair may react faster in another way, and its molecules may never have been made. Each is taken as a monomer, though some, such as BH3 and many of Al's, dimerise. Formulas show which atoms are joined, and no multiple bonds.", "method": {"program": "PySCF 2.15.1, in Gaussian basis sets with density fitting. Elements beyond Kr have scalar-relativistic core potentials, and lighter ones no relativity.", "search": "The learned potential OrbMol-v2 searched each molecule's shapes, conformers and spins. It sought the path from random guesses with the bonds half made, and by drawing the free molecules together, and followed each saddle down on both sides. Isomers of one complex are taken to interconvert freely.", "structures": "The lowest few forms of each molecule and the lowest path's saddles were relaxed in ωB97X-D3(BJ), in def2-TZVP with def2-SVP on C and H. So were that path's intermediates, and the reactants' complex and the deepest one where the potential binds them by over 34 kJ/mol, in one whole spin. That functional also gave the harmonic vibrations (by finite differences), the dipoles, the Mayer bond orders and the Hirshfeld charges, whose free atoms are spherical, spin-restricted Hartree–Fock ones.", "energies": "Single points on those structures in def2-TZVPD, with no counterpoise correction. ωB97M-V is the main method, and each molecule has the spin that is lowest in it. Open shells are unrestricted, and so is a singlet saddle, pair's complex or molecule with a partly filled d shell, where ωB97X-D3(BJ) finds that lower. Those states were tested for stability only in that functional, from which the others start. The d⁰ molecules of Cr, Ru and Os were tested too, unless a doubt says otherwise, but are taken as open shells only where all four functionals prefer that by 8 kJ/mol or more, since exact exchange favours it. Other singlet molecules are restricted and untested. r²SCAN has no exact exchange, and usually puts barriers too low. Spin–orbit coupling is left out, but for the levels of free O, OH and halogen atoms, which are from separate first-order PBE0 runs in our DFT code.", "CCSD(T)": "On restricted Hartree–Fock orbitals with a frozen core, in def2-TZVPP, plus MP2's change on going to def2-QZVPP. It isn't extrapolated to a complete basis. Transition metals' outer s and p shells, and the d shells of Ga to Br and In to I, are correlated in these valence bases with no counterpoise correction, which overbinds their saddles and complexes (by up to 26 kJ/mol, or 39%, in a few tests in MP2).", "thermal_terms": "Ideal gases at 1 bar, of rigid rotors with unscaled harmonic vibrations, each in one conformer. The entropy of modes under about 100 cm⁻¹ is damped by Grimme's formula. All the methods share these terms.", "rates": "Transition-state theory from the free reactants over each saddle, with Eckart's tunnelling. That is in series with their meeting, as hard spheres 5 Å across, and with the products' parting, by detailed balance with such a meeting (or for a single product, with its falling apart at kT/h). They're forward rates, in the limit of high pressure, with any complex in a steady state. An error of 10 kJ/mol changes one eightfold at 300 °C. The shared entropies' error can be tenfold too, and isn't in the spread."}, "known_errors": ["Against measurements on small molecules, ωB97M-V missed three of our five marks. Its reaction enthalpies are off by 7 kJ/mol on average (8%) in 27 cases with no transition metal, which passed, and by 20 (24%) in 14 with one, which missed. Its 16 rates of abstraction are off threefold on average, which passed. Its 12 other rates are off twentyfold, and their changes between like cases by 106%, which missed. The worst are its only two of transition metals: Ti(NMe2)4 with NH3 is ten million times too slow, for no known reason, and Fe(CO)4 with H2, which changes spin, 20,000 times too fast. Its 20 activation energies are off by 7 kJ/mol (42%), which missed. In that order CCSD(T), which lacks that Ti case, is off by 6%, 16%, elevenfold, eightfold and 21%. Four more cases have no calculated rate. Nearly all the rates are of silanes and germanes, and none is of Mo, W, Ru, Rh or Ir, nor of an exchange between centres, a silylation, an addition to an oxo or a transfer of O.", "In 47 random cases with a rate, most of them small, a separate search from other random starts gave one over ten times higher in 1 (2%), by 300,000 times, and over ten times lower in 2.", "DFT refines only the potential's lowest saddle for a stage, unless that fails. "], "molecules": {"NbH2F3": {"spin": "singlet", "reacting_bonds": ["Nb–F 1.86 Å, order 0.97"], "charges_e": ["Nb +0.95"], "dipole_D": 0.02, "symmetry_number": 2}, "H2": {"spin": "singlet", "reacting_bonds": ["H–H 0.76 Å, order 1.00"], "dipole_D": 0.0, "symmetry_number": 2}, "NbH3F2": {"spin": "singlet", "reacting_bonds": ["Nb–H 1.71 Å, order 0.95"], "charges_e": ["Nb +0.81"], "dipole_D": 0.91, "symmetry_number": 2}, "HF": {"spin": "singlet", "reacting_bonds": ["H–F 0.93 Å, order 0.97"], "dipole_D": 1.9, "symmetry_number": 1}}, "reaction_enthalpy_at_298_K_kJ_mol": {"ωB97M-V": 111.4, "PW6B95-D3(BJ)": 117.5, "PBE0-D3(BJ)": 108.3, "r²SCAN-D4": 138.5, "CCSD(T)": 104.3, "range": "34.2 kJ/mol, 29% of their mean size", "signs": "agree"}, "of_which_zero_point_kJ_mol": 8.9, "reaction_entropy_at_298_K_J_mol_K": 22.5, "ωB97M-V_reaction_free_energy_at_1_bar_kJ_mol": {"100 °C": 103.0, "200 °C": 100.9, "300 °C": 98.9, "400 °C": 97.0}, "paths": [{"whole_spin": "singlet", "tries": 192, "path": "The lowest found. A lower one may exist.", "stages": [{"saddle_between": "the reactants' complex and the products' complex, by descents in DFT", "imaginary_mode_cm-1": "800i", "enthalpy_over_the_free_reactants_at_298_K_kJ_mol": {"ωB97M-V": 118.4, "PW6B95-D3(BJ)": 121.9, "PBE0-D3(BJ)": 109.3, "r²SCAN-D4": 117.5, "CCSD(T)": 116.6, "range": "12.6 kJ/mol, 11% of their mean size", "signs": "agree"}, "of_which_zero_point_kJ_mol": 11.5, "entropy_at_298_K_J_mol_K": -115.9, "parting": ["Nb–F 2.17 Å, order 0.41", "H–H 1.05 Å, order 0.34"], "forming": ["Nb–H 1.87 Å, order 0.61", "H–F 1.14 Å, order 0.46"], "other_bonds_between_the_two": ["Nb–H 2.02 Å, order 0.20"], "charge_on_the_first_reactants_atoms_e": -0.03, "structure_Å": "Nb 0.00 0.00 0.00; F 1.52 -1.31 -0.83; F -0.81 -1.64 0.30; F -1.10 1.33 0.62; H 1.26 0.37 1.12; H -0.11 0.54 -1.64; H 1.54 0.79 -0.71; H 1.80 -0.21 -0.90"}], "lowest_complexes_found": [{"what": "the products' complex", "enthalpy_over_the_free_reactants_at_298_K_kJ_mol": {"ωB97M-V": 82.2, "PW6B95-D3(BJ)": 91.5, "PBE0-D3(BJ)": 83.5, "r²SCAN-D4": 106.3, "range": "24.1 kJ/mol, 27% of their mean size", "signs": "agree"}, "entropy_at_298_K_J_mol_K": -84.9, "parting": ["Nb–F 2.52 Å, order 0.13", "H–H 2.51 Å, order 0.00"], "forming": ["Nb–H 1.74 Å, order 0.98", "H–F 0.93 Å, order 0.93"], "charge_on_the_first_reactants_atoms_e": -0.11}]}], "rates": {"°C": [100, 200, 300, 400], "log10_rate_constant_cm3_per_molecule_and_s": {"ωB97M-V": [-28.9, -25.3, -23.0, -21.3], "PW6B95-D3(BJ)": [-29.4, -25.7, -23.3, -21.6], "PBE0-D3(BJ)": [-27.7, -24.3, -22.2, -20.6], "r²SCAN-D4": [-29.0, -25.3, -23.0, -21.3], "CCSD(T)": [-28.6, -25.1, -22.8, -21.2], "range": [1.7, 1.4, 1.1, 1.0]}, "ωB97M-V_log10_chance_per_collision": [-20.1, -16.6, -14.3, -12.7], "ωB97M-V_limited_at_300_°C_by": "a saddle", "ωB97M-V_tunnelling_factor_at_the_highest_saddle": [1.5, 1.3, 1.2, 1.1]}, "run_times": ["search over shapes, conformers and spins, with the learned potential OrbMol-v2, 4 runs (2 to 6 atoms): 12 to 58 s each on 4 vCPUs (AMD EPYC, Intel Xeon).", "ωB97X-D3(BJ) relaxations and vibrations, and single points in four functionals, in PySCF, 3 runs (6 atoms): 70 to 255 s each on 8 vCPUs (AMD EPYC).", "search for forms with the ligands in other places, with the learned potential OrbMol-v2, 2 runs (6 atoms): 23 to 39 s each on 4 vCPUs (AMD EPYC).", "ωB97X-D3(BJ) relaxations and vibrations, and single points in four functionals, in PySCF, 3 runs (2 to 6 atoms): 8 to 86 s each on 4 vCPUs (AMD EPYC).", "search for a reaction's path, with the learned potential OrbMol-v2, 2 runs (8 atoms): 131 to 228 s each on 16 vCPUs (AMD EPYC).", "ωB97X-D3(BJ) saddle search and vibrations, and single points in four functionals, in PySCF (8 atoms): 420 s on 8 vCPUs (AMD EPYC).", "ωB97X-D3(BJ) relaxation of a complex, its vibrations, and single points in four functionals, in PySCF (8 atoms): 180 s on 8 vCPUs (AMD EPYC).", "CCSD(T) in a triple-zeta basis, and MP2 in that and a quadruple-zeta one, in PySCF, 2 runs (6 to 8 atoms): 192 to 286 s each on 8 vCPUs (AMD EPYC).", "CCSD(T) in a triple-zeta basis, and MP2 in that and a quadruple-zeta one, in PySCF, 3 runs (2 to 6 atoms): 4 to 108 s each on 4 vCPUs (AMD EPYC)."]}